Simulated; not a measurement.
{"formula": "Ca2Bi2O7", "space_group": "Imma", "property": "dielectric response", "method": {"name": "r²SCAN perturbation theory, at 0 K", "program": "dft", "known_error": "In our tests of r²SCAN on salts of Pb or Bi, without spin–orbit coupling, no electronic permittivity under 10 was compared with a measurement."}, "notes": ["The indices and the reflectance, at normal incidence, hold well below the gap and above the vibrations, and the polarisability is by Clausius and Mossotti's relation. A single permittivity is a mean over directions, and the single index and the reflectance follow from the mean electronic permittivity. The principal indices are listed lowest first, and the birefringence is their spread.", "Tensors have x along a and y in the plane of a and b, and a Born tensor is that of the atom at its site's listed position, with a row for each direction of the field. An element's sites are numbered in the structure's order.", "The listed frequencies are harmonic, at Γ and transverse, with each degenerate set given once, and a negative one is imaginary. Stability away from Γ wasn't calculated."], "caution": "Some of these results are doubtful; see the notes after them.", "structure": {"cell": {"a": 7.655, "b": 10.629, "c": 7.642}, "sites": [["Ca", "4a", 0, 0, 0], ["Ca", "4c", 0.25, 0.25, 0.25], ["Bi", "4b", 0, 0, 0.5], ["Bi", "4d", 0.25, 0.25, 0.75], ["O", "4e", 0, 0.25, 0.8531], ["O", "8h", 0, 0.0971, 0.2641], ["O", "16j", 0.2177, 0.1182, 0.5525]], "relaxed_in": "r²SCAN", "starting_structure": "a guess, made by putting other elements into another crystal's structure, and relaxing or resizing it with learned potentials"}, "values": {"static_permittivity": null, "electronic_permittivity": 4.84, "ionic_permittivity": null, "refractive_index": 2.2, "principal_refractive_indices": [2.146, 2.223, 2.231], "birefringence": 0.085, "reflectance_below_the_gap": 0.141, "electronic_polarisability_Å3_per_formula_unit": 20.8, "static_permittivity_tensor": null, "electronic_permittivity_tensor": [[4.98, 0, 0], [0, 4.94, 0], [0, 0, 4.6]], "born_charges_e": [{"site": "Ca1", "mean": 2.6, "tensor": [[2.69, 0, 0], [0, 2.11, -0.17], [0, 0.18, 3.0]]}, {"site": "Ca2", "mean": 2.56, "tensor": [[2.4, 0, -0.34], [0, 2.68, 0], [-0.82, 0, 2.59]]}, {"site": "Bi1", "mean": 4.84, "tensor": [[5.25, 0, 0], [0, 5.28, 0.2], [0, 1.06, 4.0]]}, {"site": "Bi2", "mean": 5.2, "tensor": [[5.58, 0, 0.57], [0, 5.19, 0], [0.03, 0, 4.84]]}, {"site": "O1", "mean": -2.33, "tensor": [[-3.69, 0, 0], [0, -1.65, 0], [0, 0, -1.65]]}, {"site": "O2", "mean": -2.07, "tensor": [[-1.76, 0, 0], [0, -1.94, 0.15], [0, 0.13, -2.51]]}, {"site": "O3", "mean": -2.18, "tensor": [[-2.18, -0.54, -0.27], [-0.64, -2.44, -0.69], [-0.26, -0.68, -1.94]]}], "infrared_active_frequencies_cm-1": [-75, 77, 90, 90, 98, 100, 116, 119, 125, 140, 143, 146, 177, 183, 188, 190, 209, 226, 232, 293, 294, 301, 343, 348, 372, 376, 388, 404, 518, 540, 589, 619, 627, 709], "permittivity_that_each_adds": null, "other_optical_frequencies_cm-1": [93, 108, 108, 120, 138, 159, 185, 228, 239, 265, 274, 291, 291, 308, 325, 352, 377, 397, 403, 412, 414, 519, 530, 536, 550, 645, 684, 707, 741], "highest_polar_longitudinal_frequency_cm-1": 721}, "ground_state": {"method": "r²SCAN", "program": "dft", "energy_above_hull_meV_per_atom": 0, "magnetic_order": "none"}, "notes_on_the_results": {"notes": ["The least direct gap is only 1.12 eV in r²SCAN, whose gaps are usually too narrow, and spin–orbit coupling is left out, so the electronic permittivity and the figures that follow from it may be far off.", "The static permittivity is too unsure to count as a result. A vibration at Γ is imaginary, at 75i cm⁻¹, so in r²SCAN the crystal would distort, unless zero-point motion or heat holds it. The ions' response holds only at a minimum. Moving the atoms along the vibration at 75i cm⁻¹ would lower the space group to Ima2. From the electrons and the real vibrations alone, the static permittivity would be 16.7 along a, 18.3 along b and 20.0 along c, with a mean of 18.3.", "The lowest optical vibration's kinetic energy is 49% O and 49% Ca, and the highest one's 100% O.", "By site, the lowest vibration's kinetic energy is 49% Ca1 and 45% O1.", "The structure's symmetry forbids piezoelectricity.", "The remaining notes are on the crystal's structure and ground state.", "At its size, the gap in r²SCAN is typically 20 to 40% too narrow, by our tests, and can be under half the real one."]}, "run_times": {"this_property": ["r²SCAN DFPT Γ-point phonons, permittivity and Born charges with their ground state (22 atoms, 4×4×4 k-mesh, 4×4×4 k-mesh for the density and further k-points of its own for the field's response): 3.3 min on 16 vCPUs (AMD EPYC)."]}}